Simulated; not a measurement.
{"material": "Fm-3m Cu(111) on R-3m GeSb₂Te₄(0001)", "family": "metals on semiconductors and insulators", "design": {"substrate": "GeSb2Te4", "film": "Cu", "fit": 1}, "method": "One abrupt interface between two stoichiometric slabs in vacuum, at 0 K, with the film strained to the substrate. Indices are on the axes of each space group's standard setting. Each crystal was relaxed beforehand in r²SCAN+rVV10 in VASP. The learned potential PET-MAD ranked its faces and endings, and with D3 chose the arrangement, and but for magnetic metals and some other magnets set the film's thinning and inner displacements and each slab's far face, which DFT holds as they are. r²SCAN+rVV10 in our DFT code (PAW, 480 eV, dipole correction) relaxed up to 6 Å on each side of the interface, and the same atoms of each slab alone, for up to three pairs of endings. The values are those of the pair with the highest work of separation less the cost of its two cuts, which is the potential's less what the bare slabs gain in DFT. Band edges are those of the unstrained bulk crystals in HSE06, plus any spin–orbit shift, lined up by the atoms' potentials in each slab's middle, and followed to the interface along any field there. The spin–orbit shifts of GeSb₂Te₄ are HSE06's own, on that build. They're how far the whole zone's edges move, against the mean potential, when the coupling is turned on.", "check_against_measurements": {"summary": "The barriers were compared with published measurements on 249 pairs, whatever face was measured and with a pair's two barriers related by its measured gap, and were 0.45 eV off for electrons and 0.53 for holes (root mean square), with the largest misses on wide gaps. Their differences between two substrates under one metal beat predicting none, though for electrons only narrowly without the gaps of over 5 eV, but those between two metals on one substrate didn't: they were 0.44 eV off against 0.38, though 70% of those measured at 0.2 eV or more had the right sign. The works were compared with those of 62 pairs, mostly from liquid drops on ceramics or glass and then raised by 28% (the median by which the solid metals' calculated surface energies exceed their liquids' measured surface tensions), and were 0.76 J/m² too high on average, most of all on nitrides, SiC and diamond, and their differences were worse than predicting none (1.04 against 0.54 J/m²). The dipole is unchecked. Where two metals' barriers were calculated to differ by 0.65 eV or more, the measured difference was typically a third of that, so a ranking of metals is the calculation's, and may not hold in real contacts. The 25 electron barriers that were calculated at 0.6 eV or less, with 1.5 eV or more for holes, were 0.5 eV too low on average. About a fifth of the library was added after this comparison: most of its magnets, ordered alloys and semimetals, every crystal of over 24 atoms, and those with Pr, Nd or a noble gas. Eleven electron barriers with those metals, seven of them Cr's, were then 0.77 eV off, or 0.43 without Cr on BN, which was 2.2 eV too low. Three more were stopped unfinished.", "properties": {"electron barrier": {"bar": "missed, with an error in a change of substrate of 0.63 eV, against a bar of 0.40 and 1.31 for predicting no change", "least_change_taken_as_resolved": "0.65 eV"}, "hole barrier": {"bar": "missed, with an error in a change of substrate of 0.80 eV, against a bar of 0.40 and 1.71 for predicting no change", "least_change_taken_as_resolved": "0.8 eV"}}, "failed": {"a barrier's change between two metals on one substrate": "an error of 0.44 eV, against a bar of 0.40 and 0.38 for predicting no change", "work of separation": "an error in a change of 1.04 J/m², against a bar of 0.45 and 0.54 for predicting no change"}}, "known_limit": "Against measurements of liquid metals on crystals with a gap, this method's works of separation did worse than predicting no change. They are those of ideal, clean faces, and can be many times the measured ones, above all on diamond, SiC and nitrides. Our DFT code often warns that a k-mesh, which is shifted off Γ, lacks the crystal's symmetry. For 107 bulk crystals with that warning, the HSE06 gaps were within 0.1 eV of VASP's. Its effect on the slabs is untested.", "warnings": ["GeSb₂Te₄ is a small ordered cell, which stands for a crystal whose mixed atoms are usually disordered. Its gap and band edges may differ from a random one's by a few tenths of an eV.", "Nothing tests how far the two crystals would react in time, or whether this interface could be grown. Other faces, endings or oxygen contents can give very different values."], "caution": "Some of these results are doubtful; see the notes after them.", "substrate": {"formula": "GeSb2Te4", "space_group": "R-3m", "lattice_lengths_A": [4.26, 4.26, 41.25], "face": "(0001)", "cells_in_the_ending": 1, "outer_planes_before_relaxing": "Te, Sb at 1.7 Å", "on_the_relaxed_bare_face": "each element's outermost atom lies at a depth of 0.0 Å for Te, 1.7 Å for Sb and 5.4 Å for Ge", "hse06_gap_eV": 0.12, "r2scan_rvv10_gap_without_spin_orbit_coupling_eV": 0.31, "spin_orbit_coupling_included": true, "bare_ionisation_energy_eV": 4.61, "bare_electron_affinity_eV": 4.48}, "film": {"formula": "Cu", "space_group": "Fm-3m", "lattice_lengths_A": [3.569, 3.569, 3.569], "face": "(111)", "cells_in_the_ending": 1, "outer_planes_before_relaxing": "Cu, Cu at 2.1 Å", "note": "The lattice lengths are the unstrained crystal's, and the bare levels the strained film's.", "bare_work_function_eV": 5.06}, "fit": "3 cells of Cu(111) on 1 of GeSb₂Te₄(0001), with [11-2] along [1-210], in 15.7 Å² and 32 atoms; the film is strained by −2.6% and −2.6% in the plane and +1.7% along its normal", "values": {"electron_barrier_eV": null, "hole_barrier_eV": null, "work_of_separation_J_per_m2": 1.1, "shortest_distance_across_A": 2.69, "interface_dipole_eV": null}, "standard_errors": {"electron_barrier_eV": null, "hole_barrier_eV": null, "interface_dipole_eV": null}, "definitions": {"electron_barrier_eV": "The substrate's conduction edge less the Fermi level.", "hole_barrier_eV": "The Fermi level less the substrate's valence edge.", "work_of_separation_J_per_m2": "The energy to part the interface into two relaxed slabs, with the film still strained.", "shortest_distance_across_A": "The shortest distance between an atom of the substrate and one of the film.", "interface_dipole_eV": "How far joining raises the film's levels against the substrate's, from where a common vacuum level puts them.", "standard_errors": "Rough allowances for tied endings, a field in a slab, charge in r²SCAN's bands or a semimetal's gap on the k-mesh. They aren't statistical, and leave out the method's own error."}, "search": ["the learned potential PET-MAD, with D3's dispersion, relaxed 32 placings, and has a work of separation of 1.32 J/m² for this one", "GeSb₂Te₄ ends, before relaxing and in one cell of its face, in Te, Sb at 1.7 Å"], "other_endings": [], "bonding": "shortest distance across 2.69 Å (Cu–Te, the film's atom first); contacts within 1.17 times their covalent radii and 0.7 Å of both atoms' shortest: Cu–Te 19.1 per nm² at 2.69–2.70 Å", "structure": {"cell_A": [[4.26, 0.0, 0.0], [-2.13, 3.689, 0.0], [0.0, 0.0, 50.4]], "symbols": "Te Sb Te Ge Te Sb Te Te Sb Te Ge Te Sb Te Cu Cu Cu Cu Cu Cu Cu Cu Cu Cu Cu Cu Cu Cu Cu Cu Cu Cu", "substrate_atoms": 14, "positions_from_the_learned_potential_A": [[0.0, 2.46, 6.63], [2.14, 1.23, 8.33], [0.0, 0.0, 10.34], [-0.0, 2.46, 11.99], [2.13, 1.23, 13.68], [2.13, 3.69, 15.69], [-0.0, 2.46, 17.39], [2.13, 1.23, 20.34], [0.0, 0.0, 22.04], [0.0, 2.46, 24.05], [2.13, 1.23, 25.74], [4.26, 0.0, 27.45], [-0.01, 2.45, 29.36], [2.12, 1.23, 31.18], [1.42, 2.43, 43.77], [2.13, 1.2, 41.71], [2.84, 2.44, 39.65], [1.42, 2.45, 37.59], [2.12, 1.22, 35.54], [2.83, 2.45, 33.46], [-0.71, 3.66, 43.77], [-0.0, 2.43, 41.71], [0.71, 3.67, 39.65], [-0.71, 3.67, 37.58], [-0.01, 2.45, 35.5], [0.71, 3.68, 33.46], [3.55, 1.2, 43.77], [2.13, 3.66, 41.71], [0.71, 1.21, 39.65], [3.55, 1.22, 37.58], [2.12, 3.68, 35.51], [0.7, 1.22, 33.46]], "relaxed_positions_A": [[0.0, 2.46, 6.63], [2.14, 1.23, 8.33], [0.0, 0.0, 10.34], [0.0, 2.46, 11.99], [2.13, 1.23, 13.68], [2.13, 3.69, 15.69], [0.0, 2.46, 17.39], [2.13, 1.23, 20.34], [0.0, 0.0, 22.04], [0.0, 2.46, 24.05], [2.13, 1.23, 25.74], [4.27, -0.01, 27.41], [-0.03, 2.47, 29.38], [2.14, 1.21, 31.22], [1.43, 2.46, 43.87], [2.14, 1.24, 41.8], [2.85, 2.47, 39.74], [1.42, 2.46, 37.66], [2.12, 1.22, 35.6], [2.83, 2.46, 33.51], [-0.7, 3.69, 43.87], [0.01, 2.46, 41.8], [0.72, 3.7, 39.74], [-0.71, 3.68, 37.66], [-0.01, 2.45, 35.56], [0.71, 3.67, 33.5], [3.56, 1.23, 43.87], [2.14, 3.69, 41.8], [0.72, 1.24, 39.74], [3.55, 1.23, 37.66], [2.12, 3.68, 35.57], [0.69, 1.21, 33.5]], "largest_force_eV_per_A": 0.016}, "notes_on_the_results": {"warnings": ["Spin–orbit coupling may close or invert GeSb₂Te₄'s gap, so its edges may be out by a few tenths of an eV.", "The Fermi level has reached r²SCAN's own conduction band, whose carriers hold it back, so the barriers are less sure. The edges are read just behind the relaxed atoms.", "The comparison with measurements had no search of the whole zone, and took every spin–orbit shift from r²SCAN, so it doesn't test how the edges of GeSb₂Te₄ are found here."], "why_null": "Values of electron_barrier_eV, hole_barrier_eV and interface_dipole_eV that aren't known to be sound are left out."}, "run_times": ["structure search with the learned potential PET-MAD and D3 (32 atoms): 55 s on 16 vCPUs (AMD EPYC).", "r²SCAN+rVV10 potentials and edges of a bulk crystal in our DFT code (7 atoms): 18 s on 16 vCPUs (Intel Xeon).", "HSE06 band edges of a bulk crystal in our DFT code (7 atoms): 31 s on 16 vCPUs (AMD EPYC).", "r²SCAN+rVV10 relaxation of a slab in our DFT code, 3 runs (14 to 32 atoms): 20 to 109 s each on 16 vCPUs (AMD EPYC).", "r²SCAN+rVV10 single point of a slab in our DFT code, 3 runs (14 to 32 atoms): 21 to 152 s each on 16 vCPUs (AMD EPYC).", "HSE06 band edges of GeSb₂Te₄, at listed points and over the zone, in our DFT code (7 atoms): 35 s on 16 vCPUs (Intel Xeon).", "HSE06 band edges of GeSb₂Te₄ over the zone, without and with spin–orbit coupling, each started from r²SCAN, in our DFT code (7 atoms): 131 s on 16 vCPUs (Intel Xeon)."]}